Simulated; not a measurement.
{"subject": "Segregation of Sn to the (11-23)[1-100] symmetric tilt boundary of Ru (hcp)", "series": ["Guests at the (11-23)[1-100] symmetric tilt boundary of Ru (hcp), in which the guest changes", "Sn at the grain boundaries of Ru (hcp), in which the boundary changes", "Sn at the (11-23)[1-100] symmetric tilt boundary of hcp metals, in which the host changes"], "method": "Plane-wave PAW r²SCAN, at a cutoff of 450 eV, with no spin–orbit coupling, zero-point energy or entropy. The periodic cell has 156 sites and one guest for every 0.83 nm² of the boundary, 9.2 Å from its images. Its size is fixed, and its second boundary, whose atoms are held, is 13.0 Å away. The learned potential PET-MAD proposed forms at the boundary from 23 starts. r²SCAN relaxed 7 of those forms, mostly the likeliest to be lowest. The perfect crystal, in a cell of 96 sites, was searched likewise. The starts had the guest both on sites and in holes, and an atom that it replaces goes to the perfect crystal. A guest beside a vacancy wasn't tried, and a large one may lie lower there. Relaxations ran to 0.015 eV/Å, looser than the program's default, on 4 k-points with a Gaussian smearing of 0.25 eV. Each energy is a single point on 25 k-points, at a smearing of 0.15 eV, with a search for lower electronic states, extrapolated to no smearing. In those the program solves a few k-points and interpolates to the rest, which isn't its default, and the search's trials take a coarser mesh. The other cells' meshes are about as dense. The other methods are such single points on r²SCAN's lowest structures, scaled to their own volume of Ru: PBEsol (360 eV, lengths × 0.9954) and RPBE (360 eV, lengths × 1.0116). Neighbours are an element's atoms up to 1.25 times as far as its nearest. A segregation energy is a form's energy less that of the guest's lowest form in the perfect crystal, so a negative one means that the boundary binds it. Whether the guest would dissolve or precipitate isn't tested.", "known_errors": "In our tests on 14 cases in metals, twice the area moved the lowest segregation energy by 0.04 eV on average (6% of the mean size, and at most 0.20 eV), and the change in the work of separation by 0.05 eV on average (5% of the mean size, and at most 0.39 eV). Harder searches on other potentials found a form over 0.05 eV lower, in the bulk or at the boundary, in none of 40 random cases, and on the faces in 1 of 40.", "lab_check": "This sort missed its lab check, of segregation energies in metals. Differences between guests' enthalpies in one metal were off by 0.43 eV, or 139% of their measured size. The median of three of our higher-energy boundaries stood for a polycrystal. Ours is the lowest site's energy at 0 K, while a measurement is made hot, and averages over many sites.", "clean_boundary": {"method": "r²SCAN", "crystal": "hcp", "disorientation_deg": 87.18, "energy_J_m2": 1.886, "excess_volume_A": 0.29, "work_of_separation_J_m2": 5.13, "roomiest_hole_radius_A": 2.09, "roomiest_hole_radius_in_the_bulk_A": 1.89, "repeat_in_coincidence_cells": 1, "found_by": "A search of 1,621 trials on interatomic potentials, ranked by the learned PET-MAD, varied the grains' slide, the boundary's number of atoms and its repeat, at the crystal's composition. r²SCAN relaxed the lowest candidates, and this is the lowest of those that ended soundly, or the simplest that ties with it."}, "in_the_perfect_crystal": [{"form": "in place of Ru", "r²SCAN": {"site_without_the_guest": {"neighbours": "12 Ru at a mean 2.67 Å", "Voronoi_volume_A3": 13.5}, "guest_to_neighbours_A": {"Ru": [2.72, 2.72, 2.72, 2.72, 2.72, 2.72, 2.76, 2.76, 2.76, 2.76, 2.76, 2.77]}, "guest_Voronoi_volume_A3": 14.5, "largest_move_of_the_host_A": 0.08, "guest_Bader_charge_e": 0.64}}], "at_the_boundary": [{"form": "in place of Ru, on the plane (the roomiest site)", "such_places_per_nm2": 3.63, "r²SCAN": {"site_without_the_guest": {"neighbours": "12 Ru at a mean 2.77 Å", "Voronoi_volume_A3": 15.4}, "guest_to_neighbours_A": {"Ru": [2.71, 2.71, 2.73, 2.73, 2.8, 2.8, 2.87, 2.87, 2.93, 2.94, 2.95, 2.95]}, "guest_Voronoi_volume_A3": 16.4, "largest_move_of_the_host_A": 0.12, "guest_Bader_charge_e": 0.6, "segregation_energy_eV": -1.34}}, {"form": "in place of Ru, 0.6 Å from the plane", "such_places_per_nm2": 7.26, "r²SCAN": {"site_without_the_guest": {"neighbours": "10 Ru at a mean 2.67 Å", "Voronoi_volume_A3": 14.6}, "guest_to_neighbours_A": {"Ru": [2.59, 2.61, 2.62, 2.67, 2.76, 2.79, 2.79, 2.83, 2.98, 3.0, 3.21]}, "guest_Voronoi_volume_A3": 16.0, "largest_move_of_the_host_A": 0.24, "guest_Bader_charge_e": 0.61, "segregation_energy_eV": -0.98}}, {"form": "in place of Ru, 1.2 Å from the plane", "such_places_per_nm2": 7.26, "r²SCAN": {"site_without_the_guest": {"neighbours": "10 Ru at a mean 2.65 Å", "Voronoi_volume_A3": 14.2}, "guest_to_neighbours_A": {"Ru": [2.52, 2.66, 2.67, 2.7, 2.71, 2.71, 2.75, 2.79, 2.8, 3.04]}, "guest_Voronoi_volume_A3": 15.7, "largest_move_of_the_host_A": 0.15, "guest_Bader_charge_e": 0.58, "segregation_energy_eV": -0.79}}, {"form": "in place of Ru, 1.7 Å from the plane", "such_places_per_nm2": 7.26, "r²SCAN": {"site_without_the_guest": {"neighbours": "11 Ru at a mean 2.66 Å", "Voronoi_volume_A3": 13.8}, "guest_to_neighbours_A": {"Ru": [2.62, 2.68, 2.69, 2.7, 2.72, 2.73, 2.73, 2.74, 2.75, 2.83, 3.0]}, "guest_Voronoi_volume_A3": 15.3, "largest_move_of_the_host_A": 0.23, "guest_Bader_charge_e": 0.6, "segregation_energy_eV": -0.67}}, {"form": "in place of Ru, 2.6 Å from the plane", "such_places_per_nm2": 7.26, "r²SCAN": {"site_without_the_guest": {"neighbours": "12 Ru at a mean 2.68 Å", "Voronoi_volume_A3": 13.6}, "guest_to_neighbours_A": {"Ru": [2.68, 2.68, 2.71, 2.72, 2.73, 2.74, 2.79, 2.81, 2.81, 2.83, 2.86, 2.87]}, "guest_Voronoi_volume_A3": 15.0, "largest_move_of_the_host_A": 0.16, "guest_Bader_charge_e": 0.59, "segregation_energy_eV": -0.27}}, {"form": "in place of Ru, 2.0 Å from the plane", "such_places_per_nm2": 7.26, "r²SCAN": {"site_without_the_guest": {"neighbours": "11 Ru at a mean 2.68 Å", "Voronoi_volume_A3": 14.2}, "guest_to_neighbours_A": {"Ru": [2.6, 2.67, 2.69, 2.75, 2.76, 2.76, 2.77, 2.82, 2.82, 2.82, 2.87]}, "guest_Voronoi_volume_A3": 15.5, "largest_move_of_the_host_A": 0.2, "guest_Bader_charge_e": 0.57, "segregation_energy_eV": -0.26}}, {"form": "in place of Ru, 3.6 Å from the plane (the tightest site)", "such_places_per_nm2": 7.26, "r²SCAN": {"site_without_the_guest": {"neighbours": "12 Ru at a mean 2.67 Å", "Voronoi_volume_A3": 13.4}, "guest_to_neighbours_A": {"Ru": [2.7, 2.7, 2.71, 2.71, 2.71, 2.72, 2.72, 2.75, 2.76, 2.77, 2.79, 2.81]}, "guest_Voronoi_volume_A3": 14.5, "largest_move_of_the_host_A": 0.14, "guest_Bader_charge_e": 0.63, "segregation_energy_eV": -0.06}}], "lowest_form": {"segregation_energy_eV": {"r²SCAN": -1.34, "PBEsol": -1.39, "RPBE": -1.28}, "agreement": "The methods agree on the sign. In r²SCAN, PBEsol and RPBE the boundary binds the guest. They span 0.11 eV, or 8% of the largest."}, "cohesion": {"method": "The cell is parted at the weakest cut that was found for the clean boundary (others may be as weak) by 13 Å of vacuum, with a dipole correction, and relaxed. The change in the work of separation is the guest's energy on the faces less that in its lowest form at the boundary (Rice and Wang's measure), so a positive one strengthens it and a negative one embrittles it. This is ideal brittle parting, with no plasticity, and it matters only as far as the guest gathers there. r²SCAN relaxed 3 of the potential's forms on the faces.", "lab_check": "This sort passed its lab check, of the sign of a guest's effect on cohesion in metals. Most of those measurements are loose, and the size of the change is unchecked.", "doubts": ["Some of these results are doubtful; see the notes after them."], "with_the_guest_in_its_lowest_form_on_or_just_under_either_face": {"form": "in place of Ru, 0.3 Å beyond the outermost plane of a face", "r²SCAN": {"site_without_the_guest": {"neighbours": "6 Ru at a mean 2.59 Å"}, "guest_off_that_site_A": 0.34, "guest_to_neighbours_A": {"Ru": [2.76, 2.76, 2.81, 2.81, 2.84, 2.85]}, "largest_move_of_the_host_A": 0.07, "guest_Bader_charge_e": 0.28, "change_in_work_function_eV": 0.02, "segregation_energy_eV": -3.12}, "change_in_work_of_separation_eV_per_guest": {"r²SCAN": -1.78, "PBEsol": -1.83, "RPBE": -1.64}, "at_this_coverage": {"r²SCAN": {"J_m2": -0.34, "percent_of_the_clean_work": -6.7}}, "agreement": "The methods agree on the sign. In r²SCAN, PBEsol and RPBE it lowers the work of separation of the boundary. They span 0.19 eV, or 10% of the largest."}, "with_the_guest_left_where_that_cut_finds_it": "the same form", "notes_on_the_results": {"doubts": ["In r²SCAN, on the faces, the cell without the guest is magnetic, which may be an artefact."]}}, "structure": {"about": "The lowest form at the boundary, relaxed in r²SCAN, in Å, from the guest outwards. The boundary is normal to z.", "cell": [[7.025, -5.884, 0.0], [7.025, 5.884, 0.0], [0.0, 0.0, 26.038]], "atoms": "Sn 0.00 0.00 0.00; Ru 2.25 -0.94 -1.19; Ru -2.25 -0.94 1.18; Ru -1.37 1.62 1.72; Ru 1.37 1.62 -1.72; Ru -0.20 -1.82 -2.11; Ru 0.20 -1.83 2.11; Ru 1.01 0.72 2.59; Ru -1.01 0.73 -2.59; Ru 1.13 2.63 0.61; Ru -1.13 2.64 -0.61; Ru 2.52 -0.93 1.23; Ru -2.52 -0.92 -1.23; Ru 1.20 -3.34 -0.60; Ru -1.21 -3.35 0.60; Ru -1.36 -0.26 3.59; Ru 1.36 -0.26 -3.59; Ru 3.31 1.59 1.69; Ru -3.32 1.60 -1.70; Ru -3.55 2.56 0.59; Ru 3.55 2.56 -0.59; Ru 0.20 3.16 3.09; Ru -0.21 3.17 -3.09; Ru -3.69 0.71 2.56; Ru 3.69 0.71 -2.57; Ru 2.15 -2.72 -3.09; Ru -2.15 -2.73 3.09; Ru 4.71 0.09 0.02; Ru -4.72 0.10 -0.03; Ru -0.98 -4.31 -1.69; Ru 0.98 -4.32 1.69; Ru 0.97 -1.17 4.57; Ru -0.97 -1.17 -4.57; Ru -2.53 -2.72 -3.10; Ru 2.53 -2.73 3.09; Ru 3.32 -0.26 3.62; Ru -3.32 -0.25 -3.62; Ru 0.11 4.99 1.22; Ru -2.16 2.22 4.10; Ru -0.11 4.99 -1.22; Ru 2.16 2.23 -4.10; Ru 0.19 1.29 5.05; Ru -0.19 1.30 -5.05; Ru 4.51 -1.74 -2.06; Ru -4.51 -1.74 2.06; Ru 2.53 2.23 4.09; Ru -2.53 2.23 -4.09; Ru -0.18 -3.65 -4.09; Ru 0.18 -3.65 4.09; Ru 4.84 -1.75 2.05; Ru -4.85 -1.75 -2.05; Ru -3.71 -1.18 4.54; Ru 3.71 -1.18 -4.55; Ru -1.38 -2.12 5.54; Ru 1.38 -2.12 -5.54; Ru 5.66 0.70 2.57; Ru -5.66 0.70 -2.57; Ru -2.16 0.35 6.02; Ru 2.16 0.36 -6.02; Ru 2.52 0.35 6.03; Ru -2.52 0.36 -6.03; Ru -1.37 4.70 4.55; Ru 1.37 4.71 -4.56; Ru 0.97 3.76 5.54; Ru -0.97 3.76 -5.54; Ru 3.31 -2.12 5.54; Ru -3.31 -2.12 -5.55; Ru -4.49 1.29 5.05; Ru 4.49 1.30 -5.05; Ru 0.18 -0.57 7.01; Ru -0.18 -0.57 -7.01; Ru 6.05 -0.26 -3.61; Ru -6.05 -0.26 3.61; Ru 4.88 1.29 5.05; Ru -4.88 1.30 -5.05; Ru -1.37 2.83 6.52; Ru 1.37 2.83 -6.52; Ru 0.97 -3.05 6.52; Ru -0.97 -3.05 -6.52; Ru 0.96 1.91 7.50; Ru -0.96 1.91 -7.50; Ru 3.31 2.84 6.52; Ru -3.31 2.84 -6.52; Ru -0.18 -5.53 -6.03; Ru 0.18 -5.54 6.03; Ru -4.50 -0.57 7.01; Ru 4.50 -0.56 -7.01; Ru -2.15 -1.51 7.99; Ru 2.16 -1.50 -7.99; Ru 2.53 -1.51 7.99; Ru -2.53 -1.50 -8.00; Ru 4.86 -0.57 7.01; Ru -4.86 -0.57 -7.01; Ru -3.72 1.91 7.50; Ru 3.72 1.91 -7.50; Ru -1.38 -3.97 7.50; Ru 1.38 -3.97 -7.50; Ru -1.38 0.96 8.48; Ru 1.38 0.96 -8.48; Ru 0.19 4.38 8.00; Ru -0.18 4.38 -8.00; Ru 3.31 0.96 8.49; Ru -3.30 0.96 -8.49; Ru 0.17 -2.44 8.94; Ru -0.17 -2.44 -8.94; Ru 0.97 0.05 9.43; Ru -0.97 0.05 -9.43; Ru -2.17 3.44 8.94; Ru 2.17 3.45 -8.95; Ru 0.97 -4.92 8.49; Ru -0.96 -4.92 -8.49; Ru 2.51 3.44 8.95; Ru -2.51 3.45 -8.95; Ru -3.71 0.05 9.43; Ru 3.72 0.05 -9.43; Ru 0.18 2.50 9.94; Ru -0.18 2.51 -9.94; Ru -1.37 -0.92 10.46; Ru 1.37 -0.92 -10.47; Ru -2.16 -3.38 9.94; Ru 2.16 -3.38 -9.95; Ru 2.52 -3.38 9.94; Ru -2.52 -3.38 -9.94; Ru 5.65 0.05 9.43; Ru -5.65 0.05 -9.43; Ru 3.31 -0.92 10.46; Ru -3.31 -0.92 -10.46; Ru -2.17 1.54 10.99; Ru 2.17 1.55 -10.99; Ru -2.51 1.55 -10.99; Ru 2.51 1.55 10.99; Ru 0.95 -1.79 11.33; Ru -0.94 -1.79 -11.33; Ru 0.97 4.96 10.46; Ru -0.97 4.96 -10.47; Ru 0.17 -4.34 10.99; Ru -0.17 -4.34 -10.99; Ru 0.11 0.69 11.81; Ru -0.11 0.69 -11.81; Ru -3.73 -1.79 11.33; Ru 3.74 -1.79 -11.33; Ru -1.39 4.09 11.33; Ru 1.40 4.09 -11.33; Ru -4.57 0.69 11.81; Ru 4.58 0.69 -11.81; Ru 4.80 0.69 11.81; Ru -4.79 0.69 -11.81; Ru -1.21 -2.80 12.44; Ru 1.21 -2.80 -12.44; Ru 1.14 3.08 12.44; Ru -1.13 3.08 -12.44; Ru 3.48 -2.80 12.44; Ru -3.47 -2.80 -12.44; Ru -2.34 -0.33 13.02; Ru 2.34 -0.33 13.02; Ru 0.00 5.56 13.02"}, "run_times": ["relaxations with the learned potential PET-MAD, which propose the guest's sites, 3 runs (96 to 156 atoms): 149 to 223 s each on 16 vCPUs (AMD EPYC, Intel Xeon).", "r²SCAN relaxation, 13 runs (96 to 156 atoms): 79 to 686 s each on 8 vCPUs (AMD EPYC, AMD EPYC 9755, Intel Xeon).", "r²SCAN single point, with a search for lower electronic states, in the DFT code, 2 runs (96 atoms): 659 to 1,020 s each on 8 vCPUs (AMD EPYC).", "PBEsol stresses of the perfect crystal, for its lattice, in the DFT code (2 atoms): 13 s on 16 vCPUs (AMD EPYC).", "PBEsol single point, with a search for lower electronic states, in the DFT code, 2 runs (96 atoms): 295 to 375 s each on 8 vCPUs (AMD EPYC).", "RPBE stresses of the perfect crystal, for its lattice, in the DFT code (2 atoms): 13 s on 16 vCPUs (AMD EPYC).", "RPBE single point, with a search for lower electronic states, in the DFT code, 2 runs (96 atoms): 255 to 399 s each on 8 vCPUs (AMD EPYC).", "r²SCAN single point, with a search for lower electronic states, in the DFT code, 8 runs (156 atoms): 1,162 to 4,521 s each on 16 vCPUs (AMD EPYC, Intel Xeon, Intel Xeon 6975P-C).", "PBEsol single point, with a search for lower electronic states, in the DFT code, 2 runs (156 atoms): 38 to 40 s each on one H100.", "PBEsol single point, with a search for lower electronic states, in the DFT code, 2 runs (156 atoms): 25 to 37 s each on one H200.", "RPBE single point, with a search for lower electronic states, in the DFT code, 2 runs (156 atoms): 29 to 58 s each on one H100.", "RPBE single point, with a search for lower electronic states, in the DFT code, 2 runs (156 atoms): 28 to 47 s each on one H200.", "r²SCAN relaxation (156 atoms): 44 s on one H200.", "r²SCAN relaxation, 5 runs (156 to 157 atoms): 48 to 67 s each on one H100.", "r²SCAN single point, with a search for lower electronic states, in the DFT code (156 atoms): 240 s on one H200.", "r²SCAN single point, with a search for lower electronic states, in the DFT code, 2 runs (156 atoms): 214 to 220 s each on one H100."]}